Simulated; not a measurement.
{"formula": "V4MnSi3", "space_group": "I4/mcm", "property": "magnetic ground state among collinear orders", "method": {"name": "r²SCAN", "program": "dft", "known_error": "On metals of V to Ni other than oxides and halides in our tests, it told rightly whether a magnet has a net moment or is an antiferromagnet in 82 of 96, made strong magnets' net moments 14% too large on average, and gave moments to 13 of 22 that have no magnetic order. Its competing phases and elements may have used any of our builds. Put on one zero, their energies agreed within 0.13 meV per atom in nine of ten, but about one magnetic run in fifty ended in another state."}, "notes": ["The moments are spins alone, and a site's is that within a sphere whose radius is about 0.4 of its atom's shortest bond.", "Plain r²SCAN's moments in the antiferromagnetic metals that we tested were about right where the measured ones are large, but 1 to 2 μB too high where those are about 2 μB or less. Plain r²SCAN also gives moments, small or large, to many metals that have no magnetic order."], "caution": "Some of these results are doubtful; see the notes after them.", "structure": {"cell": {"a": 9.29, "c": 4.699}, "sites": [["V", "16k", 0.0785, 0.2233, 0], ["Mn", "4b", 0, 0.5, 0.25], ["Si", "4a", 0, 0, 0.25], ["Si", "8h", 0.1619, 0.6619, 0]], "relaxed_in": "r²SCAN", "starting_structure": "a guess, made by putting other elements into a known structure and scaling its cell"}, "values": {"magnetic_order": "antiferromagnetic", "kind_of_order_is_decided_in_this_method": true, "net_moment_μB_per_formula_unit": 0.0, "site_moments_μB": {"V": [0.07, -0.07, 0.02, -0.02], "Mn": [2.45, -2.45]}, "list_of_orders": [{"order": "parallel spins", "energy_meV_per_magnetic_atom": 0}, {"order": "the ground state's order (spins opposed in half of the Mn–Mn pairs at 2.36 Å and half at 6.55 Å)", "energy_meV_per_magnetic_atom": 8.8}, {"order": "spins opposed in none of the Mn–Mn pairs at 2.36 Å and half at 6.55 Å", "energy_meV_per_magnetic_atom": 9.0}, {"order": "spins opposed in none of the Mn–Mn pairs at 2.36 Å and all at 6.55 Å", "energy_meV_per_magnetic_atom": 12.4}, {"order": "spins opposed in all of the Mn–Mn pairs at 2.36 Å and none at 6.55 Å", "energy_meV_per_magnetic_atom": 110}]}, "ground_state": {"method": "r²SCAN", "program": "dft", "energy_above_hull_meV_per_atom": 6}, "notes_on_the_results": {"notes": ["By their coarse meshes of k-points, the list's energies can be several meV off.", "Spins are opposed in half of the Mn–Mn pairs at 2.35 Å. The spins form (101) layers 2.1 Å apart, two up and two down.", "This is the lowest state found from 17 collinear starts. The list's distances and energies, per Mn, are from rougher runs with fewer k-points, on the structure relaxed from parallel spins. With the two compared states relaxed and with the full k-points, this state lies 11.8 meV per Mn below parallel spins. The list leaves out further states, from +138 up.", "By our own fit to the orders' energies, the couplings compete. So a non-collinear order, which this search leaves out, is likely to be lower.", "In its magnetic order, a distortion shifts atoms by up to 0.03 Å, which is averaged out in the structure that is given."]}}